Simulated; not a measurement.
{"formula": "Ce6BO6N3", "space_group": "P2_1", "property": "band gap", "method": {"name": "HSE06, without phonons or spin–orbit coupling", "program": "dft", "known_error": "We have no test on such magnets, and in our tests on 44 magnetic insulators of 3d metals HSE06 missed the measured gap by 0.7 eV on average."}, "notes": ["The least direct gap is taken within one spin.", "Coordinates of k are in the reciprocal axes of the conventional cell.", "The remaining notes are on the crystal's structure and ground state.", "r²SCAN leaves the 4f electron of trivalent Ce at the Fermi level, which can make an insulator a metal. A partly filled 4f shell has several states in r²SCAN, and a calculation can end in one that is up to 0.1 eV per atom above the lowest.", "Without a U, r²SCAN can turn an insulating oxide or halide with moments into a metal.", "r²SCAN can give a metal moments that are too large, or that the real one lacks, and can choose the wrong order."], "caution": "The crystal's structure or ground state is in some doubt; see the notes after the results.", "structure": {"cell": {"a": 3.594, "b": 10.762, "c": 12.372, "beta": 98.33}, "sites": [["Ce", "2a", 0.0455, 0, 0.0994], ["Ce", "2a", 0.1871, 0.1737, 0.3761], ["Ce", "2a", 0.1867, 0.8152, 0.3736], ["Ce", "2a", 0.2007, 0.4944, 0.3998], ["Ce", "2a", 0.4334, 0.1779, 0.8662], ["Ce", "2a", 0.4326, 0.8104, 0.8636], ["B", "2a", 0.3596, 0.4942, 0.7189], ["O", "2a", 0.0033, 0.2338, 0.0057], ["O", "2a", 0.1218, 0.638, 0.2442], ["O", "2a", 0.1231, 0.3506, 0.2466], ["O", "2a", 0.2817, 0.8337, 0.5655], ["O", "2a", 0.284, 0.1537, 0.5667], ["O", "2a", 0.4863, 0.9924, 0.9723], ["N", "2a", 0.2995, 0.494, 0.5988], ["N", "2a", 0.3888, 0.6126, 0.7791], ["N", "2a", 0.3896, 0.3765, 0.78]], "relaxed_in": "r²SCAN", "starting_structure": "a guess, made by putting other elements into another crystal's structure, and relaxing or resizing it with learned potentials"}, "values": {"band_gap_eV": 0.43, "gap_type": "indirect", "valence_top_at": "zone-boundary point k = (0.5, 0, −0.5)", "conduction_bottom_at": "zone-boundary point k = (0, 0, 0.5)", "least_direct_gap_eV": 0.59, "least_direct_gap_at": "zone-boundary point k = (0, 0, 0.5)"}, "ground_state": {"method": "r²SCAN", "program": "dft", "energy_above_hull_meV_per_atom": 0, "band_gap_eV": 0.0, "magnetic_order": "ferrimagnetic", "kind_of_order_is_decided_in_this_method": false}, "notes_on_the_results": {"notes": ["Both edges belong to the majority spin.", "The remaining notes are on the crystal's structure and ground state.", "The crystal's structure is within 0.1 Å of space group Cmc2_1.", "The crystal's relaxation began in space group Cmcm with 32 atoms in the primitive cell, and didn't keep that symmetry.", "The magnetic order is undecided, since the lowest states are too close to rank with confidence."]}, "run_times": {"this_property": ["HSE06 single point with band energies, with its SCF unconverged, 2 runs (32 atoms, 32 k-points, bands at 8 k-points, spin-polarised): 2.6 to 4.3 min each on 32 vCPUs (AMD EPYC).", "PBEsol+U single point, with its SCF unconverged, 2 runs (32 atoms, 6 k-points, spin-polarised): 2.7 to 13 min each on 4 vCPUs (AMD EPYC).", "PBEsol+U single point (32 atoms, 6 k-points, spin-polarised): 12 min on 16 vCPUs (Intel Xeon).", "PBEsol+U single point (32 atoms, 6 k-points, spin-polarised): 3.1 min on 4 vCPUs (AMD EPYC).", "PBEsol+U search for the lowest filling of the orbitals (32 atoms, 6 k-points, spin-polarised, light settings): 12 min on 4 vCPUs (AMD EPYC).", "HSE06 single point with band energies, 2 runs (32 atoms, 32 k-points, spin-polarised): 1.7 h (bands at 8 k-points) and 2.0 h (bands at 7 k-points) on 32 vCPUs (AMD EPYC).", "Together these used 130 vCPU-hours."]}}